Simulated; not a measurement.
{"series": "Selective deposition: Mo(cht)(CO)₃ [tricarbonyl(cycloheptatriene)molybdenum] on a layer of pyridine on each surface", "what_changes": "the surface", "about": "These values are gathered from the members' own records, and the series may have further members that aren't given here. A pair of members is compared in the methods that have both. The methods disagree on it if two put it in opposite orders, each by more than any stated margin, and it's otherwise too close to tell if one is within that margin. Signs are counted likewise. A percentage is null where the mean size is within the margin. Agreement between methods doesn't show that they're right.", "quantities": [{"quantity": "the whole precursor's adsorption energy on the full layer, in eV", "methods_and_checks": ["Plane-wave PAW DFT on slabs in the DFT code. Learned potentials proposed the structures, r²SCAN+rVV10 converged them, and any other method is a single point on those. Energies have no zero-point terms. Each member has the fastest of its searched reactions, by transition-state theory at 250 °C and 10 Pa, so the sort can change along the series. A product can fall back until its by-product leaves, or until a further step uses it up, which is assumed to take a second. An H atom that splits off an arriving molecule on a metal is assumed not to return. The layer is one packing in a small periodic cell, on an ideal slab, and a missing molecule repeats in every cell. A real layer has a range of gaps, and boundaries and dirt, and can spread aside to make room. A co-reactant can also change it, as by hydrolysing a silane's remaining ligands. So these numbers don't say whether a real film grows. No barrier in a layer has been checked against a measurement. Forty cases on layers were searched again, from another seed and with twice the effort. In r²SCAN+rVV10, 76 bound states moved by 0.06 eV on average (5% of the binding), and three were lower by 0.2 to 0.9 eV. 126 reactions' tops moved by 0.15 eV (13% of their mean distance from the gas's level): 12 were lower by 0.2 to 1.3 eV, and 14 higher by 0.2 to 1.0. So the fastest rate at 250 °C moved over a hundredfold on 17 of 75 faces. Both searches share their potentials and their rules for sites, and can miss the same path. These are calculated steps on ideal slabs, and no forecast of whether or where a film grows, even where the methods agree. A rule that we built on such steps called 22 of 50 published cases of selective deposition rightly (44%), where always saying “no selectivity” gets 25."], "members": [{"member": "bare Mo(110)", "r²SCAN+rVV10": -0.63, "rev-vdW-DF2": -0.54, "optB88-vdW": -0.73}, {"member": "bare TiN(100)", "r²SCAN+rVV10": -0.61, "rev-vdW-DF2": -0.49, "optB88-vdW": -0.73}]}, {"quantity": "the energy of the fastest reaction's top on the full layer, from the reactants, in eV", "methods_and_checks": ["Plane-wave PAW DFT on slabs in the DFT code. Learned potentials proposed the structures, r²SCAN+rVV10 converged them, and any other method is a single point on those. Energies have no zero-point terms. Each member has the fastest of its searched reactions, by transition-state theory at 250 °C and 10 Pa, so the sort can change along the series. A product can fall back until its by-product leaves, or until a further step uses it up, which is assumed to take a second. An H atom that splits off an arriving molecule on a metal is assumed not to return. The layer is one packing in a small periodic cell, on an ideal slab, and a missing molecule repeats in every cell. A real layer has a range of gaps, and boundaries and dirt, and can spread aside to make room. A co-reactant can also change it, as by hydrolysing a silane's remaining ligands. So these numbers don't say whether a real film grows. No barrier in a layer has been checked against a measurement. Forty cases on layers were searched again, from another seed and with twice the effort. In r²SCAN+rVV10, 76 bound states moved by 0.06 eV on average (5% of the binding), and three were lower by 0.2 to 0.9 eV. 126 reactions' tops moved by 0.15 eV (13% of their mean distance from the gas's level): 12 were lower by 0.2 to 1.3 eV, and 14 higher by 0.2 to 1.0. So the fastest rate at 250 °C moved over a hundredfold on 17 of 75 faces. Both searches share their potentials and their rules for sites, and can miss the same path. These are calculated steps on ideal slabs, and no forecast of whether or where a film grows, even where the methods agree. A rule that we built on such steps called 22 of 50 published cases of selective deposition rightly (44%), where always saying “no selectivity” gets 25."], "members": [{"member": "bare Mo(110)", "note": "Mo(cht)(CO)₃ → Mo(cht)(CO)₂* + CO*. Its top is a constrained structure, and no saddle. Somewhere on its path inhibitors have moved across the face, with no barrier calculated for that.", "rev-vdW-DF2": 2.75, "optB88-vdW": 2.73}, {"member": "bare TiN(100)", "note": "Mo(cht)(CO)₃ → C₁₀H₇MoO₃* + H*, by C–H scission, with the H going to an inhibitor's C. Somewhere on its path other bonds changed too, or an inhibitor was pushed up.", "r²SCAN+rVV10": 2.51, "rev-vdW-DF2": 2.78, "optB88-vdW": 2.54}]}, {"quantity": "the whole precursor's adsorption energy on the layer with one molecule missing, in eV", "methods_and_checks": ["Plane-wave PAW DFT on slabs in the DFT code. Learned potentials proposed the structures, r²SCAN+rVV10 converged them, and any other method is a single point on those. Energies have no zero-point terms. Each member has the fastest of its searched reactions, by transition-state theory at 250 °C and 10 Pa, so the sort can change along the series. A product can fall back until its by-product leaves, or until a further step uses it up, which is assumed to take a second. An H atom that splits off an arriving molecule on a metal is assumed not to return. The layer is one packing in a small periodic cell, on an ideal slab, and a missing molecule repeats in every cell. A real layer has a range of gaps, and boundaries and dirt, and can spread aside to make room. A co-reactant can also change it, as by hydrolysing a silane's remaining ligands. So these numbers don't say whether a real film grows. No barrier in a layer has been checked against a measurement. Forty cases on layers were searched again, from another seed and with twice the effort. In r²SCAN+rVV10, 76 bound states moved by 0.06 eV on average (5% of the binding), and three were lower by 0.2 to 0.9 eV. 126 reactions' tops moved by 0.15 eV (13% of their mean distance from the gas's level): 12 were lower by 0.2 to 1.3 eV, and 14 higher by 0.2 to 1.0. So the fastest rate at 250 °C moved over a hundredfold on 17 of 75 faces. Both searches share their potentials and their rules for sites, and can miss the same path. These are calculated steps on ideal slabs, and no forecast of whether or where a film grows, even where the methods agree. A rule that we built on such steps called 22 of 50 published cases of selective deposition rightly (44%), where always saying “no selectivity” gets 25."], "members": [{"member": "bare Mo(110)", "r²SCAN+rVV10": -0.84, "rev-vdW-DF2": -0.67, "optB88-vdW": -0.92}, {"member": "bare TiN(100)", "r²SCAN+rVV10": -0.62, "rev-vdW-DF2": -0.51, "optB88-vdW": -0.75}]}, {"quantity": "the energy of the fastest reaction's top on the layer with one molecule missing, from the reactants, in eV", "methods_and_checks": ["Plane-wave PAW DFT on slabs in the DFT code. Learned potentials proposed the structures, r²SCAN+rVV10 converged them, and any other method is a single point on those. Energies have no zero-point terms. Each member has the fastest of its searched reactions, by transition-state theory at 250 °C and 10 Pa, so the sort can change along the series. A product can fall back until its by-product leaves, or until a further step uses it up, which is assumed to take a second. An H atom that splits off an arriving molecule on a metal is assumed not to return. The layer is one packing in a small periodic cell, on an ideal slab, and a missing molecule repeats in every cell. A real layer has a range of gaps, and boundaries and dirt, and can spread aside to make room. A co-reactant can also change it, as by hydrolysing a silane's remaining ligands. So these numbers don't say whether a real film grows. No barrier in a layer has been checked against a measurement. Forty cases on layers were searched again, from another seed and with twice the effort. In r²SCAN+rVV10, 76 bound states moved by 0.06 eV on average (5% of the binding), and three were lower by 0.2 to 0.9 eV. 126 reactions' tops moved by 0.15 eV (13% of their mean distance from the gas's level): 12 were lower by 0.2 to 1.3 eV, and 14 higher by 0.2 to 1.0. So the fastest rate at 250 °C moved over a hundredfold on 17 of 75 faces. Both searches share their potentials and their rules for sites, and can miss the same path. These are calculated steps on ideal slabs, and no forecast of whether or where a film grows, even where the methods agree. A rule that we built on such steps called 22 of 50 published cases of selective deposition rightly (44%), where always saying “no selectivity” gets 25."], "members": [{"member": "bare Mo(110)", "note": "Mo(cht)(CO)₃ → Mo(cht)(CO)₂* + CO*. Its top is a constrained structure, and no saddle. Somewhere on its path inhibitors have moved across the face, with no barrier calculated for that.", "r²SCAN+rVV10": 0.56, "rev-vdW-DF2": 0.92, "optB88-vdW": 0.75}, {"member": "bare TiN(100)", "note": "Mo(cht)(CO)₃ → Mo(cht)(CO)₂* + CO*, and then CO leaves to the gas.", "r²SCAN+rVV10": 1.16, "rev-vdW-DF2": 1.48, "optB88-vdW": 1.09}]}]}